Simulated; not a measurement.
{"property": "ideal shear strength", "host": "ZrAl3", "host_structure": "D0₂₃", "load": "shear on (0 0 1) along [1 1 0]", "series": ["Ideal strengths of D0₂₃ ZrAl3", "The ideal strength of D0₂₃ crystals in shear on (0 0 1) along [1 1 0]"], "definition": "The crystal's (0 0 1) planes, whose normal is z, are sheared evenly towards [1 1 0], which is x, with its atoms and the other five stresses relaxed. The ideal strength is the first peak of the true stress against the engineering strain, along a path that keeps the cell's periodicity and the symmetry that the load leaves. It is an upper bound for a crystal with no defects, and real ones usually fail far below it.", "method": "r²SCAN, PBEsol and RPBE each relaxed the crystal and followed its own path, in VASP 6.6.1 (a patched build), in a cell of 8 atoms with 576 k-points and Methfessel–Paxton smearing of 0.2 eV. All values are from plane waves to 600 eV and the PAW datasets Zr_sv_GW and Al. Stresses were corrected for the basis's Pulay stress. An optimiser of ours relaxed whatever the load's symmetry leaves free, until what was left should change the stress by about 1% or 0.02 GPa, though a point, even the peak, can be some 6% high where the crystal is about to give way. The highest point was then nudged, within that symmetry, and relaxed again more tightly. A fall of under 2% or 0.12 GPa isn't counted as a peak. The peak is the highest calculated point, so its strain can be off by half a step, and its stress can be about 2% low. The runs had no spin, and at the highest stress a start from parallel moments found no lower state. r²SCAN's path was tested near its highest stress, and further back if it was unstable there. The test took the phonons by finite displacements (Phonopy), at the 2 wavevectors of a supercell of 16 atoms with 160 k-points, and long waves in every direction from the elastic constants under that stress. It misses instabilities at other wavevectors, and any that has healed by that strain. Wavevectors are in the conventional cell's reciprocal vectors. There is no spin–orbit coupling, zero-point motion or temperature.", "known_errors": "On the cases calculated so far, the main method missed its check against published measurements, most of them taken from abstracts or at second hand: a crystal's lowest limit in shear differed from the stress at an indenter's first pop-in by 38% (1.9 GPa) at the median of 22 crystals, and was the higher in 12, and the order was right in 83% of the pairs whose measurements differ by over 30%. In a sample of cases, a finer k-mesh with less smearing moved most peaks by under 1%, but several metals' by up to 7%. Where a curve pauses, the mesh can also decide whether that pause counts as the first peak, and so change the value severalfold. Single points in a second code, our DFT code, on the same structures gave most peak stresses within 2%, and all over 1 GPa within 6%. A metal's first slope is less certain than its peak. ", "peak_stress_GPa": {"r2SCAN": 13.6, "PBEsol": 12.7, "RPBE": 11.3}, "agreement": "The methods span 2.3 GPa, or 18% of their mean size.", "strain_at_the_peak_percent": {"r2SCAN": 19.2, "PBEsol": 19.0, "RPBE": 19.0}, "how_the_path_ends": {"r2SCAN, PBEsol and RPBE": "The stress passes through a smooth peak."}, "earlier_instability": "In r²SCAN no tested phonon or long wave is clearly unstable at a strain of 17.5%, where the stress is 97% of its highest.", "peak_stress_over_modulus_under_this_load_r2SCAN": 0.146, "unstrained_crystal": {"space_group": "I4/mmm (139)", "conventional_cell_to_which_the_indices_refer": {"r2SCAN": {"a_ang": 3.999, "c_ang": 17.208}, "PBEsol": {"a_ang": 3.988, "c_ang": 17.178}, "RPBE": {"a_ang": 4.041, "c_ang": 17.424}}, "modulus_under_this_load_from_the_elastic_constants_r2SCAN_GPa": 93, "the_same_from_a_parabola_through_the_path's_first_three_points_r2SCAN_GPa": 93, "structure_r2SCAN": {"cell_ang": [[0.0, 2.828, 8.604], [0.0, -2.828, 8.604], [2.828, 0.0, -8.604]], "atoms_ang": ["Zr 0.000 0.000 2.043", "Zr 0.000 0.000 15.165", "Al 1.414 1.414 0.000", "Al 1.414 -1.414 0.000", "Al 1.414 1.414 4.302", "Al 1.414 -1.414 4.302", "Al 0.000 0.000 6.443", "Al 0.000 0.000 10.765"]}}, "path_r2SCAN": {"columns": ["strain_percent", "stress_GPa", "energy_meV_per_atom", "volume_change_percent", "strain_along_z_percent", "the_Al–Al_bond_that_stretches_most_ang"], "rows": ["0.0 | 0.0 | 0.0 | 0.0 | 0.0 | 2.929", "1.4 | 1.3 | 1.0 | 0.0 | 0.0 | 2.945", "3.5 | 3.22 | 6.1 | 0.1 | 0.1 | 2.97", "7.0 | 6.28 | 24.0 | 0.5 | 0.3 | 3.017", "10.5 | 8.98 | 52.9 | 1.0 | 0.7 | 3.071", "14.0 | 11.3 | 91.3 | 1.7 | 1.2 | 3.13", "17.5 | 13.1 | 137.7 | 2.7 | 1.8 | 3.195", "19.2 | 13.6 | 162.5 | 3.2 | 2.1 | 3.244", "21.0 | 13.4 | 187.3 | 3.8 | 2.2 | 3.299", "24.5 | 11.9 | 232.9 | 5.1 | 2.5 | 3.462"]}, "tests_of_stability_r2SCAN": {"columns": ["strain_percent", "lowest_phonon", "stiffness_of_the_softest_long_wave_GPa"], "rows": ["17.5 | 2.33 THz at Γ | 32.6"]}, "path_PBEsol_strain_percent_and_stress_GPa": "0.0 0.0; 1.4 1.24; 3.5 3.08; 7.0 6.01; 10.5 8.59; 14.0 10.8; 17.5 12.5; 19.0 12.7; 21.0 12.4; 24.5 11.2", "path_RPBE_strain_percent_and_stress_GPa": "0.0 0.0; 1.4 1.12; 3.5 2.78; 7.0 5.42; 10.5 7.74; 14.0 9.7; 17.5 11.1; 19.0 11.3; 21.0 11.0; 24.5 10.0", "at_the_highest_stress_r2SCAN": {"space_group": "C2/m (12)", "stresses_xx_yy_zz_yz_xz_xy_GPa_tension_positive": [0.01, 0.01, 0.01, 0.0, 13.6, 0.0], "bonds_in_the_cell_with_their_lengths_unstrained_and_here_ang": ["4 Zr–Al: 3.02 to 3.34", "4 Al–Al: 2.93 to 3.24", "4 Zr–Al: 2.86 to 3.06", "4 Al–Al: 2.94 to 3.14", "1 Al–Al: 2.83 to 2.88", "6 Zr–Al: 2.83 to 2.85", "2 Al–Al: 2.83 to 2.85", "4 more sets", "4 Zr–Al: 2.86 to 2.74", "4 Al–Al: 2.93 to 2.79", "4 Zr–Al: 3.02 to 2.87"], "structure": {"cell_ang": [[1.656, 2.851, 8.781], [1.656, -2.851, 8.781], [1.179, 0.0, -8.781]], "atoms_ang": ["Zr 0.327 0.000 2.072", "Zr 2.985 0.000 15.491", "Al 1.418 1.426 0.000", "Al 1.418 -1.426 0.000", "Al 2.246 1.439 4.391", "Al 2.246 -1.439 4.391", "Al 1.321 0.000 6.600", "Al 1.991 0.000 10.963"]}}, "run_times": ["r²SCAN relaxation of the crystal, in VASP (8 atoms): 1,007 s on 32 vCPUs (Intel Xeon).", "r²SCAN relaxations along the path, in VASP, 3 runs (8 atoms): 1,060 to 1,645 s each on 32 vCPUs (AMD EPYC).", "r²SCAN single point at the peak, and a trial of moments, in VASP (8 atoms): 743 s on 32 vCPUs (AMD EPYC).", "r²SCAN phonons and stiffness of the unstrained crystal, in VASP (32 atoms): 8,121 s on 32 vCPUs (Intel Xeon).", "r²SCAN phonons and stiffness of the strained crystal, in VASP (16 atoms): 4,060 s on 32 vCPUs (AMD EPYC).", "PBEsol relaxation of the crystal, in VASP (8 atoms): 119 s on 32 vCPUs (AMD EPYC).", "PBEsol relaxations along the path, in VASP (8 atoms): 1,260 s on 32 vCPUs (Intel Xeon).", "RPBE relaxation of the crystal, in VASP (8 atoms): 197 s on 32 vCPUs (AMD EPYC).", "RPBE relaxations along the path, in VASP (8 atoms): 1,360 s on 32 vCPUs (AMD EPYC)."]}